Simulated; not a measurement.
{"series": "Adsorption of the disubstituted silanes, SiH2X2, on Si₀.₅Ge₀.₅(100)-(2×1), with one Cl on each dimer atom", "what_changes": "the group X", "about": "These values are gathered from the members' own records, and the series may have further members that aren't given here. A pair of members is compared in the methods that have both. The methods disagree on it if two put it in opposite orders, each by more than any stated margin, and it's otherwise too close to tell if one is within that margin. Signs are counted likewise. A percentage is null where the mean size is within the margin. Agreement between methods doesn't show that they're right.", "quantities": [{"quantity": "adsorption energy, in eV", "methods_and_checks": ["Plane-wave PAW DFT, with one adsorbate in a periodic slab's cell. A learned potential proposed the poses, r²SCAN+rVV10 relaxed the best, and the other functionals took its lowest structure, which they relaxed again on metals and left as it was elsewhere, so another form may be lower in them. Each value is for the lowest structure found in which the adsorbate stays whole, counted from the clean slab and the free adsorbate, and is negative for binding. A member that reacted in every start, or in effect in its lowest structure, is missing. Reactions weren't searched for and no barrier was calculated, so a member with no remark on a lower product may be only metastable too. Members can also differ in their cell, as each one's coverage shows, and unlike surfaces in their slab's thickness and in how fully they're ended."], "members": [{"member": "SiH2Cl2", "note": "0.8 per nm²; no bond to the surface; its class is unchecked against measurements", "r²SCAN+rVV10": -0.24, "rev-vdW-DF2": -0.22, "RPBE-D3": -0.23, "HSE06-D3": -0.32, "ωB97M-V": -0.29}, {"member": "SiH2I2", "note": "0.8 per nm²; no bond to the surface; the search also met a lower product of a reaction, at -0.70 eV in r²SCAN+rVV10; its class is unchecked against measurements", "r²SCAN+rVV10": -0.33, "rev-vdW-DF2": -0.31, "RPBE-D3": -0.31, "HSE06-D3": -0.47, "ωB97M-V": -0.39}, {"member": "SiH2(NEt2)2", "note": "0.4 per nm²; no bond to the surface; its class is unchecked against measurements", "r²SCAN+rVV10": -0.51, "rev-vdW-DF2": -0.47, "RPBE-D3": -0.47, "HSE06-D3": -0.57, "ωB97M-V": -0.59}, {"member": "SiH2(NHtBu)2", "note": "0.4 per nm²; no bond to the surface; its class is unchecked against measurements", "r²SCAN+rVV10": -0.5, "rev-vdW-DF2": -0.45, "RPBE-D3": -0.46, "HSE06-D3": -0.55, "ωB97M-V": -0.56}], "agreement": {"margin": 0.05, "all methods": {"on_each_member's_sign": {"agree": 4, "disagree": 0}, "on_each_pair's_order": {"agree": 5, "disagree": 0, "too_close_to_tell": 1}}, "rev-vdW-DF2 against r²SCAN+rVV10": {"on_each_member's_sign": {"agree": 4, "disagree": 0}, "on_each_pair's_order": {"agree": 5, "disagree": 0, "too_close_to_tell": 1}, "mean_difference": 0.0325, "mean_absolute_difference_as_percent_of_the_mean_size": 8.2, "mean_absolute_difference_in_changes_between_members_as_percent_of_their_mean_size": 11.2}, "RPBE-D3 against r²SCAN+rVV10": {"on_each_member's_sign": {"agree": 4, "disagree": 0}, "on_each_pair's_order": {"agree": 5, "disagree": 0, "too_close_to_tell": 1}, "mean_difference": 0.0275, "mean_absolute_difference_as_percent_of_the_mean_size": 7.0, "mean_absolute_difference_in_changes_between_members_as_percent_of_their_mean_size": 11.2}, "HSE06-D3 against r²SCAN+rVV10": {"on_each_member's_sign": {"agree": 4, "disagree": 0}, "on_each_pair's_order": {"agree": 5, "disagree": 0, "too_close_to_tell": 1}, "mean_difference": -0.0825, "mean_absolute_difference_as_percent_of_the_mean_size": 20.9, "mean_absolute_difference_in_changes_between_members_as_percent_of_their_mean_size": 29.6}, "ωB97M-V against r²SCAN+rVV10": {"on_each_member's_sign": {"agree": 4, "disagree": 0}, "on_each_pair's_order": {"agree": 5, "disagree": 0, "too_close_to_tell": 1}, "mean_difference": -0.0625, "mean_absolute_difference_as_percent_of_the_mean_size": 15.8, "mean_absolute_difference_in_changes_between_members_as_percent_of_their_mean_size": 9.2}}}]}